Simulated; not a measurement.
{"series": "Mo clusters on bare WC(0001), ending in W", "what_changes": "the number of atoms", "about": "These values are gathered from the members' own records, and the series may have further members that aren't given here. A pair of members is compared in the methods that have both. The methods disagree on it if two put it in opposite orders, each by more than any stated margin, and it's otherwise too close to tell if one is within that margin. Signs are counted likewise. A percentage is null where the mean size is within the margin. Agreement between methods doesn't show that they're right.", "quantities": [{"quantity": "binding of the last atom, against a lone adatom, in eV", "methods_and_checks": ["Slab DFT in our DFT code, on the lowest flat and heaped clusters that a search with learned potentials and DFT found. Each semilocal method relaxed those, and any hybrid's or VASP's values are single points. A positive binding is a gain. One that breaks or much stretches a bond of the slab counts as reacted, and is used only where no other was found, or where most clusters react. A cluster is heaped if an atom sits on top of others, or stands over 1.2 Å above one and clearly further from the slab, so an upright one counts. Any other is called flat, and can be tilted, puckered or even three-dimensional. Either may be a saddle. This method missed our own marks against measurements. In r²SCAN+rVV10, dimers' binding on metals had a median error of 47% (0.09 eV; always guessing the measured median gives 34%), too strong in 6 of 14, with the right sign in 10 of 11 changes over 0.1 eV. Lone atoms' binding, nearly all on metals, had a median error of 26% (0.53 eV; always guessing the measured median gives 15%), too strong in 21 of 26, with the right sign in 48 of 62 changes over 0.1 eV. Whether the flat cluster of six is the lower gave the observed wetting in 50 of 59 pairs, and wrongly said 'wets' in 9 and 'does not wet' in 0, while guessing that metals alone are wetted gets 50. No nitride, silica or passivated face was among these. The search can miss a form's lowest cluster, and the slab, its mesh or a sheet's cell can be too small. A search of twice the effort from another seed, on 25 random pairs whose surface mostly stays intact, ended over 0.1 eV lower for 8 of 129 structures and as much higher for 1 (by at most 1.2 eV, or 11% of that one's binding against free atoms). It found 6 forms that the first hadn't, and missed 3. With a denser mesh (and a metal one layer thicker) or a wider sheet, the binding per atom of 12 clusters of four against free atoms moved by at most 0.09 eV (2%). Heaped less flat moved by at most 0.11 eV (10% of its mean size), but for one case whose new search missed the lowest heap, by 2.0 eV."], "members": [{"member": "2 atoms", "r²SCAN+rVV10": 0.21, "RPBE": 0.23, "PBEsol": 0.34}, {"member": "3 atoms", "r²SCAN+rVV10": 0.6, "RPBE": 0.52, "PBEsol": 0.72}, {"member": "4 atoms", "r²SCAN+rVV10": 1.08, "RPBE": 1.0, "PBEsol": 1.11}, {"member": "5 atoms", "r²SCAN+rVV10": 0.3, "RPBE": 0.29, "PBEsol": 0.51}, {"member": "6 atoms", "note": "Its own record lists doubts.", "r²SCAN+rVV10": 0.75, "RPBE": 0.64, "PBEsol": 0.8}], "agreement": {"margin": 0.05, "all methods": {"on_each_member's_sign": {"agree": 5, "disagree": 0}, "on_each_pair's_order": {"agree": 10, "disagree": 0}}, "RPBE against r²SCAN+rVV10": {"on_each_member's_sign": {"agree": 5, "disagree": 0}, "on_each_pair's_order": {"agree": 10, "disagree": 0}, "mean_difference": -0.052, "mean_absolute_difference_as_percent_of_the_mean_size": 10.2, "mean_absolute_difference_in_changes_between_members_as_percent_of_their_mean_size": 15.1}, "PBEsol against r²SCAN+rVV10": {"on_each_member's_sign": {"agree": 5, "disagree": 0}, "on_each_pair's_order": {"agree": 10, "disagree": 0}, "mean_difference": 0.108, "mean_absolute_difference_as_percent_of_the_mean_size": 18.4, "mean_absolute_difference_in_changes_between_members_as_percent_of_their_mean_size": 20.1}}}, {"quantity": "energy per atom over the bulk metal, in eV", "methods_and_checks": ["Slab DFT in our DFT code, on the lowest flat and heaped clusters that a search with learned potentials and DFT found. Each semilocal method relaxed those, and any hybrid's or VASP's values are single points. A positive binding is a gain. One that breaks or much stretches a bond of the slab counts as reacted, and is used only where no other was found, or where most clusters react. A cluster is heaped if an atom sits on top of others, or stands over 1.2 Å above one and clearly further from the slab, so an upright one counts. Any other is called flat, and can be tilted, puckered or even three-dimensional. Either may be a saddle. This method missed our own marks against measurements. In r²SCAN+rVV10, dimers' binding on metals had a median error of 47% (0.09 eV; always guessing the measured median gives 34%), too strong in 6 of 14, with the right sign in 10 of 11 changes over 0.1 eV. Lone atoms' binding, nearly all on metals, had a median error of 26% (0.53 eV; always guessing the measured median gives 15%), too strong in 21 of 26, with the right sign in 48 of 62 changes over 0.1 eV. Whether the flat cluster of six is the lower gave the observed wetting in 50 of 59 pairs, and wrongly said 'wets' in 9 and 'does not wet' in 0, while guessing that metals alone are wetted gets 50. No nitride, silica or passivated face was among these. The search can miss a form's lowest cluster, and the slab, its mesh or a sheet's cell can be too small. A search of twice the effort from another seed, on 25 random pairs whose surface mostly stays intact, ended over 0.1 eV lower for 8 of 129 structures and as much higher for 1 (by at most 1.2 eV, or 11% of that one's binding against free atoms). It found 6 forms that the first hadn't, and missed 3. With a denser mesh (and a metal one layer thicker) or a wider sheet, the binding per atom of 12 clusters of four against free atoms moved by at most 0.09 eV (2%). Heaped less flat moved by at most 0.11 eV (10% of its mean size), but for one case whose new search missed the lowest heap, by 2.0 eV."], "members": [{"member": "2 atoms", "r²SCAN+rVV10": 1.31, "RPBE": 1.16, "PBEsol": 1.34}, {"member": "3 atoms", "r²SCAN+rVV10": 1.14, "RPBE": 1.02, "PBEsol": 1.16}, {"member": "4 atoms", "r²SCAN+rVV10": 0.94, "RPBE": 0.84, "PBEsol": 0.97}, {"member": "5 atoms", "r²SCAN+rVV10": 0.98, "RPBE": 0.87, "PBEsol": 0.98}, {"member": "6 atoms", "note": "Its own record lists doubts.", "r²SCAN+rVV10": 0.92, "RPBE": 0.83, "PBEsol": 0.93}], "agreement": {"margin": 0.04, "all methods": {"on_each_member's_sign": {"agree": 5, "disagree": 0}, "on_each_pair's_order": {"agree": 7, "disagree": 0, "too_close_to_tell": 3}}, "RPBE against r²SCAN+rVV10": {"on_each_member's_sign": {"agree": 5, "disagree": 0}, "on_each_pair's_order": {"agree": 7, "disagree": 0, "too_close_to_tell": 3}, "mean_difference": -0.114, "mean_absolute_difference_as_percent_of_the_mean_size": 10.8, "mean_absolute_difference_in_changes_between_members_as_percent_of_their_mean_size": 14.3}, "PBEsol against r²SCAN+rVV10": {"on_each_member's_sign": {"agree": 5, "disagree": 0}, "on_each_pair's_order": {"agree": 8, "disagree": 0, "too_close_to_tell": 2}, "mean_difference": 0.018, "mean_absolute_difference_as_percent_of_the_mean_size": 1.7, "mean_absolute_difference_in_changes_between_members_as_percent_of_their_mean_size": 8.2}}}, {"quantity": "heaped less flat, for the whole cluster (positive if flat is lower), in eV", "methods_and_checks": ["Slab DFT in our DFT code, on the lowest flat and heaped clusters that a search with learned potentials and DFT found. Each semilocal method relaxed those, and any hybrid's or VASP's values are single points. A positive binding is a gain. One that breaks or much stretches a bond of the slab counts as reacted, and is used only where no other was found, or where most clusters react. A cluster is heaped if an atom sits on top of others, or stands over 1.2 Å above one and clearly further from the slab, so an upright one counts. Any other is called flat, and can be tilted, puckered or even three-dimensional. Either may be a saddle. This method missed our own marks against measurements. In r²SCAN+rVV10, dimers' binding on metals had a median error of 47% (0.09 eV; always guessing the measured median gives 34%), too strong in 6 of 14, with the right sign in 10 of 11 changes over 0.1 eV. Lone atoms' binding, nearly all on metals, had a median error of 26% (0.53 eV; always guessing the measured median gives 15%), too strong in 21 of 26, with the right sign in 48 of 62 changes over 0.1 eV. Whether the flat cluster of six is the lower gave the observed wetting in 50 of 59 pairs, and wrongly said 'wets' in 9 and 'does not wet' in 0, while guessing that metals alone are wetted gets 50. No nitride, silica or passivated face was among these. The search can miss a form's lowest cluster, and the slab, its mesh or a sheet's cell can be too small. A search of twice the effort from another seed, on 25 random pairs whose surface mostly stays intact, ended over 0.1 eV lower for 8 of 129 structures and as much higher for 1 (by at most 1.2 eV, or 11% of that one's binding against free atoms). It found 6 forms that the first hadn't, and missed 3. With a denser mesh (and a metal one layer thicker) or a wider sheet, the binding per atom of 12 clusters of four against free atoms moved by at most 0.09 eV (2%). Heaped less flat moved by at most 0.11 eV (10% of its mean size), but for one case whose new search missed the lowest heap, by 2.0 eV."], "members": [{"member": "4 atoms", "r²SCAN+rVV10": 1.72, "RPBE": 1.52, "PBEsol": 1.69}, {"member": "5 atoms", "r²SCAN+rVV10": 1.24, "RPBE": 1.03, "PBEsol": 1.23}, {"member": "6 atoms", "note": "Its own record lists doubts.", "r²SCAN+rVV10": 0.75, "RPBE": 0.68, "PBEsol": 0.69}], "agreement": {"margin": 0.05, "all methods": {"on_each_member's_sign": {"agree": 3, "disagree": 0}, "on_each_pair's_order": {"agree": 3, "disagree": 0}}, "RPBE against r²SCAN+rVV10": {"on_each_member's_sign": {"agree": 3, "disagree": 0}, "on_each_pair's_order": {"agree": 3, "disagree": 0}, "mean_difference": -0.16, "mean_absolute_difference_as_percent_of_the_mean_size": 12.9, "mean_absolute_difference_in_changes_between_members_as_percent_of_their_mean_size": 14.4}, "PBEsol against r²SCAN+rVV10": {"on_each_member's_sign": {"agree": 3, "disagree": 0}, "on_each_pair's_order": {"agree": 3, "disagree": 0}, "mean_difference": -0.0333, "mean_absolute_difference_as_percent_of_the_mean_size": 2.7, "mean_absolute_difference_in_changes_between_members_as_percent_of_their_mean_size": 5.2}}}]}